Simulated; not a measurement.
{"material": "Pm-3m Cu₃Au(110) on P2₁/m HfS₃(001)", "family": "metals on semiconductors and insulators", "design": {"substrate": "HfS3", "film": "Cu3Au", "fit": 1}, "method": "One abrupt interface between two stoichiometric slabs in vacuum, at 0 K, with the film strained to the substrate. Indices are on the axes of each space group's standard setting. Each crystal was relaxed beforehand in r²SCAN+rVV10 in VASP. The learned potential PET-MAD ranked its faces and endings, and with D3 chose the arrangement, and but for magnetic metals and some other magnets set the film's thinning and inner displacements and each slab's far face, which DFT holds as they are. r²SCAN+rVV10 in our DFT code (PAW, 480 eV, dipole correction) relaxed up to 6 Å on each side of the interface, and the same atoms of each slab alone, for up to three pairs of endings. The values are those of the pair with the highest work of separation less the cost of its two cuts, which is the potential's less what the bare slabs gain in DFT. Band edges are those of the unstrained bulk crystals in HSE06, plus any spin–orbit shift from r²SCAN in VASP, lined up by the atoms' potentials in each slab's middle, and followed to the interface along any field there.", "check_against_measurements": {"summary": "The barriers were compared with published measurements on 249 pairs, whatever face was measured and with a pair's two barriers related by its measured gap, and were 0.45 eV off for electrons and 0.53 for holes (root mean square), with the largest misses on wide gaps. Their differences between two substrates under one metal beat predicting none, though for electrons only narrowly without the gaps of over 5 eV, but those between two metals on one substrate didn't: they were 0.44 eV off against 0.38, though 70% of those measured at 0.2 eV or more had the right sign. The works were compared with those of 62 pairs, mostly from liquid drops on ceramics or glass and then raised by 28% (the median by which the solid metals' calculated surface energies exceed their liquids' measured surface tensions), and were 0.76 J/m² too high on average, most of all on nitrides, SiC and diamond, and their differences were worse than predicting none (1.04 against 0.54 J/m²). The dipole is unchecked. Where two metals' barriers were calculated to differ by 0.65 eV or more, the measured difference was typically a third of that, so a ranking of metals is the calculation's, and may not hold in real contacts. The 25 electron barriers that were calculated at 0.6 eV or less, with 1.5 eV or more for holes, were 0.5 eV too low on average. About a fifth of the library was added after this comparison: most of its magnets, ordered alloys and semimetals, every crystal of over 24 atoms, and those with Pr, Nd or a noble gas. Eleven electron barriers with those metals, seven of them Cr's, were then 0.77 eV off, or 0.43 without Cr on BN, which was 2.2 eV too low. Three more were stopped unfinished.", "properties": {"electron barrier": {"bar": "missed, with an error in a change of substrate of 0.63 eV, against a bar of 0.40 and 1.31 for predicting no change", "least_change_taken_as_resolved": "0.65 eV"}, "hole barrier": {"bar": "missed, with an error in a change of substrate of 0.80 eV, against a bar of 0.40 and 1.71 for predicting no change", "least_change_taken_as_resolved": "0.8 eV"}}, "failed": {"a barrier's change between two metals on one substrate": "an error of 0.44 eV, against a bar of 0.40 and 0.38 for predicting no change", "work of separation": "an error in a change of 1.04 J/m², against a bar of 0.45 and 0.54 for predicting no change"}}, "known_limit": "Against measurements of liquid metals on crystals with a gap, this method's works of separation did worse than predicting no change. They are those of ideal, clean faces, and can be many times the measured ones, above all on diamond, SiC and nitrides.", "warnings": ["Nothing tests how far the two crystals would react in time, or whether this interface could be grown. Other faces, endings or oxygen contents can give very different values."], "substrate": {"formula": "HfS3", "space_group": "P2_1/m", "lattice_lengths_A": [5.096, 3.591, 8.996], "face": "(001)", "cells_in_the_ending": 1, "outer_planes_before_relaxing": "S₂, Hf at 1.6 Å, S at 2.5 Å", "on_the_relaxed_bare_face": "each element's outermost atom lies at a depth of 0.0 Å for S and 1.6 Å for Hf", "hse06_gap_eV": 1.94, "r2scan_rvv10_gap_without_spin_orbit_coupling_eV": 1.41, "spin_orbit_coupling_included": true, "bare_ionisation_energy_eV": 6.54, "bare_electron_affinity_eV": 4.6}, "film": {"formula": "Cu3Au", "space_group": "Pm-3m", "lattice_lengths_A": [3.726, 3.726, 3.726], "face": "(110)", "cells_in_the_ending": 1, "outer_planes_before_relaxing": "Cu₂, CuAu at 1.3 Å, Cu₂ at 2.6 Å", "on_the_relaxed_bare_face": "each element's outermost atom lies at a depth of 0.0 Å for Cu and 1.2 Å for Au", "note": "The lattice lengths are the unstrained crystal's, and the bare levels the strained film's.", "bare_work_function_eV": 4.42}, "fit": "1 cell of Cu₃Au(110) on 1 of HfS₃(001), with [001] along [010], in 18.3 Å² and 44 atoms; the film is strained by −3.3% and −3.6% in the plane and +4.0% along its normal", "values": {"electron_barrier_eV": 0.69, "hole_barrier_eV": 1.24, "work_of_separation_J_per_m2": 1.56, "shortest_distance_across_A": 2.23, "interface_dipole_eV": -0.88}, "standard_errors": {}, "definitions": {"electron_barrier_eV": "The substrate's conduction edge less the Fermi level.", "hole_barrier_eV": "The Fermi level less the substrate's valence edge.", "work_of_separation_J_per_m2": "The energy to part the interface into two relaxed slabs, with the film still strained.", "shortest_distance_across_A": "The shortest distance between an atom of the substrate and one of the film.", "interface_dipole_eV": "How far joining raises the film's levels against the substrate's, from where a common vacuum level puts them."}, "search": ["the learned potential PET-MAD, with D3's dispersion, relaxed 32 placings of 2 pairs of endings, and has a work of separation of 1.69 J/m² for this one", "HfS₃ ends, before relaxing and in one cell of its face, in S₂, Hf at 1.6 Å, S at 2.5 Å", "Cu₃Au ends, before relaxing and in one cell of its face, in Cu₂, CuAu at 1.3 Å, Cu₂ at 2.6 Å"], "other_endings": ["in the same DFT with Cu₃Au ending in CuAu, Cu₂ at 1.3 Å, CuAu at 2.6 Å, which ranks 0.42 J/m² behind: electron barrier 0.68 eV, hole barrier 1.26 eV, dipole −0.41 eV and work of separation 1.14 J/m², with a bare work function of 4.87 eV for Cu₃Au and Cu–S nearest across (its joined cell's furthest atom, of S, moved 0.29 Å)"], "bonding": "shortest distance across 2.23 Å (Cu–S, the film's atom first); contacts within 1.17 times their covalent radii and 0.7 Å of both atoms' shortest: Cu–S 10.9 per nm² at 2.23 Å", "structure": {"cell_A": [[3.591, 0.0, 0.0], [0.0, 5.096, 0.0], [0.0, 0.0, 51.2]], "symbols": "S S Hf S S Hf S S S S Hf S S Hf S S S S Hf S S Hf S S Cu Au Cu Cu Cu Au Cu Cu Cu Au Cu Cu Cu Au Cu Cu Cu Au Cu Cu", "substrate_atoms": 24, "positions_from_the_learned_potential_A": [[0.9, 4.94, 6.56], [0.89, 1.92, 6.56], [2.69, 0.88, 8.11], [2.69, 3.43, 9.01], [0.9, 0.87, 9.96], [0.9, 3.42, 10.86], [2.69, 2.38, 12.4], [2.69, 4.45, 12.42], [0.9, 1.02, 15.46], [0.9, 3.1, 15.48], [2.69, 2.05, 17.02], [2.69, 4.6, 17.92], [0.9, 2.05, 18.88], [0.9, 4.6, 19.78], [2.69, 3.56, 21.32], [2.69, 0.54, 21.34], [0.9, 2.2, 24.38], [0.9, 4.28, 24.4], [2.69, 3.23, 25.94], [2.7, 0.68, 26.89], [0.9, 3.23, 27.77], [0.9, 0.69, 28.74], [2.7, 4.51, 30.17], [2.7, 1.96, 30.17], [0.89, 0.69, 44.5], [0.89, 3.24, 44.64], [2.68, 1.98, 43.27], [2.69, 4.5, 43.27], [0.88, 3.24, 41.87], [0.89, 0.69, 41.86], [2.68, 4.51, 40.51], [2.68, 1.97, 40.51], [0.89, 0.69, 39.14], [0.89, 3.24, 39.14], [2.69, 1.97, 37.77], [2.69, 4.52, 37.77], [0.89, 3.24, 36.43], [0.89, 0.69, 36.43], [2.69, 4.52, 35.03], [2.68, 1.96, 35.03], [0.89, 0.69, 33.71], [0.89, 3.24, 33.68], [2.69, 1.9, 32.41], [2.68, 4.58, 32.41]], "relaxed_positions_A": [[0.9, 4.94, 6.56], [0.89, 1.92, 6.56], [2.69, 0.88, 8.11], [2.69, 3.43, 9.01], [0.9, 0.87, 9.96], [0.9, 3.42, 10.86], [2.69, 2.38, 12.4], [2.69, 4.45, 12.42], [0.9, 1.02, 15.46], [0.9, 3.1, 15.48], [2.69, 2.05, 17.02], [2.69, 4.6, 17.92], [0.9, 2.05, 18.88], [0.9, 4.6, 19.78], [2.69, 3.56, 21.32], [2.69, 0.54, 21.34], [0.9, 2.2, 24.38], [0.9, 4.28, 24.4], [2.69, 3.23, 25.94], [2.69, 0.69, 26.9], [0.9, 3.23, 27.77], [0.9, 0.69, 28.77], [2.69, 4.49, 30.16], [2.69, 1.98, 30.16], [0.89, 0.69, 44.52], [0.89, 3.24, 44.67], [2.69, 1.98, 43.3], [2.69, 4.5, 43.3], [0.88, 3.24, 41.9], [0.89, 0.69, 41.89], [2.69, 4.51, 40.53], [2.69, 1.97, 40.53], [0.89, 0.69, 39.17], [0.89, 3.24, 39.17], [2.69, 1.97, 37.8], [2.69, 4.51, 37.8], [0.89, 3.24, 36.44], [0.89, 0.69, 36.45], [2.69, 4.52, 35.04], [2.69, 1.96, 35.04], [0.89, 0.69, 33.72], [0.89, 3.24, 33.68], [2.69, 1.9, 32.39], [2.69, 4.57, 32.39]], "largest_force_eV_per_A": 0.013}, "run_times": ["structure search with the learned potential PET-MAD and D3 (44 atoms): 100 s on 16 vCPUs (AMD EPYC).", "r²SCAN+rVV10 potentials and edges of a bulk crystal in our DFT code (8 atoms): 7 s on 16 vCPUs (Intel Xeon).", "HSE06 band edges of a bulk crystal in our DFT code (8 atoms): 13 s on 16 vCPUs (Intel Xeon).", "r²SCAN+rVV10 relaxation of a slab in our DFT code, 5 runs (20 to 44 atoms): 33 to 315 s each on 16 vCPUs (Intel Xeon).", "r²SCAN+rVV10 single point of a slab in our DFT code, 5 runs (20 to 44 atoms): 41 to 181 s each on 16 vCPUs (Intel Xeon)."]}